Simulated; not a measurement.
{"formula": "KOs2O8", "space_group": "P-1", "property": "band gap", "method": {"name": "HSE06, without phonons or spin–orbit coupling", "program": "dft", "known_error": "In our tests HSE06 and r²SCAN disagreed on which magnets are half-metals, as on Co₂MnSi and Co₂FeSi, and we have no test of one spin's gap against measurement."}, "notes": ["HSE06 exaggerates a metal's splitting of the spins, and can make a half-metal of one that really has no such gap, or no moments.", "The calculation keeps the crystal's symmetry, so it could miss a gap that needs orbitals or charges to order, or atoms to pair.", "Spin–orbit coupling, which is left out, can open a gap in a partly filled 4d or 5d shell.", "An atomic sphere holds only a third to three quarters of a 4d or 5d ion's spin.", "The remaining notes are on the crystal's structure and ground state.", "Without a U, r²SCAN+rVV10 can turn an insulating oxide or halide with moments into a metal.", "r²SCAN+rVV10 can give a metal moments that are too large, or that the real one lacks, and can choose the wrong order."], "caution": "The crystal's structure or ground state is in some doubt; see the notes after the results.", "values": {"band_gap_eV": 0.0, "gap_of_one_spin_eV": 4.48, "sizes_of_the_largest_moments_within_atomic_spheres_μB": {"Os": 0.17}}, "structure": {"cell": {"a": 4.884, "b": 5.61, "c": 7.073, "alpha": 111.22, "beta": 106.8, "gamma": 91.1}, "sites": [["K", "1a", 0, 0, 0], ["Os", "2i", 0.4203, 0.3326, 0.6894], ["O", "2i", 0.2135, 0.6762, 0.243], ["O", "2i", 0.2709, 0.2921, 0.4257], ["O", "2i", 0.2733, 0.0718, 0.7169], ["O", "2i", 0.3615, 0.6278, 0.8512]], "relaxed_in": "r²SCAN+rVV10", "starting_structure": "a guess, made by putting other elements into another crystal's structure, and relaxing or resizing it with learned potentials"}, "ground_state": {"method": "r²SCAN+rVV10", "program": "dft", "energy_above_hull_meV_per_atom": 13, "band_gap_eV": 0.0, "band_gap_with_spin_orbit_eV": 0.0, "magnetic_order": "ferromagnetic", "kind_of_order_is_decided_in_this_method": false}, "notes_on_the_results": {"notes": ["It is a half-metal in HSE06: the minority spin has a gap of 4.48 eV, with the Fermi level about 3.8 eV above the gap's lower edge.", "In r²SCAN+rVV10 it is a half-metal too.", "The remaining notes are on the crystal's structure and ground state.", "The crystal's relaxation began in space group P1 with 11 atoms in the primitive cell, and ended within 0.03 Å of the higher symmetry of space group P-1.", "The crystal's strongest bonds, judged by their lengths, formed layers before its relaxation, and now form a three-dimensional network.", "The magnetic order is undecided, since the lowest states are too close to rank with confidence.", "The ground state's Fermi level lies about 0.4 eV above a gap of about 3.0 eV, with 1 electron between them for every 11 atoms."]}, "run_times": {"this_property": ["HSE06 single point with band energies, 2 runs (11 atoms, 112 k-points, bands at 12 k-points, spin-polarised): 1.9 to 2.6 min each on 16 vCPUs (Intel Xeon).", "PBEsol+U single point, 2 runs (11 atoms, 18 k-points, spin-polarised): 8 to 10 s each on 4 vCPUs (Intel Xeon).", "PBEsol+U search for the lowest filling of the orbitals (11 atoms, 18 k-points, spin-polarised, light settings): 71 s on 4 vCPUs (Intel Xeon).", "Together these used 78 vCPU-minutes."]}}